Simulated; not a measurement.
{"film": "amorphous In₂O₃", "defect": "an oxygen vacancy", "series": "Oxygen vacancies in amorphous In₂O₃, from site to site", "method": "Plane-wave PAW DFT in our DFT code, at the one k-point (¼, ¼, ¼) and at the film's own fixed lattice. r²SCAN found the structures, with the middle of a smooth cutoff at 330 eV in the searches and then at 540 eV. HSE06, DD-PBE0 and HISS are single points at those structures, at 510 eV. DD-PBE0 has 1/ε∞ = 0.243 of exact exchange, by the film's calculated ε∞, and HISS is a double range-separated hybrid. An even number of electrons was relaxed without spin, and then tested for a lower magnetic state in r²SCAN, but in the hybrids only at saddles with a narrow gap. \"HSE06, relaxed\" is no single point, but has each structure converged again in HSE06. At each charge DFT relaxed starting structures about the site, and for a full shell that stayed there a learned potential proposed more. The lowest form at the site was taken, which needn't be the lowest in the cell. Where hops were searched, it then settled, step by step, into any lower minimum that it reaches with its electrons kept, either over less than 0.2 eV or, if that minimum is no hop away, by a way no higher than its lowest hop. Values are for the settled form unless they say otherwise. A vacancy lies at that O site of the perfect film which is left over when all O are matched to those by the least movement, so it can move while trapped electrons stay on some of the same metals. An ionised one often settles at another site, and its main level then includes that move. Annealing, which wasn't done, would let an ionised one find lower sites and the glass close up further about it, and so raise its levels. A hop moves an O or H by over 1.5 Å to another site, or changes what an H is bonded to. It keeps any trapped electrons at every minimum and saddle on its way, and in r²SCAN has a barrier back of at least 0.15 eV. Its barrier is r²SCAN's highest saddle over the start, with no zero-point energy or correction for images. Where it has several, those within 0.1 eV of that one were tested too, and some lower ones, as where its prefactor is large. Its rate adds the waiting time over any of them that lengthens the wait by a quarter or more in some method. An untested one may still be the slowest. A rate is along that one way, and counts no time in any minimum but the start. A hop's end may fall further. A single hop may be undone, so these aren't the activation energies of diffusion. Climbing-image nudged elastic bands (NEBs) ran towards the likeliest neighbouring minima. A saddle was sought at each hump, and any that converged was relaxed down both sides, until saddles, or NEBs with no hump, joined the two ends, or a few rounds had run. The lowest hops found are given, with each sort of end in turn. Rates are from harmonic transition-state theory with quantum modes and no thermal expansion, times Skodje and Truhlar's tunnelling factor for a parabolic barrier. A prefactor is one saddle's rate divided by exp(−barrier/kT), so it includes the zero-point energy, which the barrier leaves out. Every method's rate has r²SCAN's prefactor, in which any other mode within 15 cm⁻¹ of zero counts as 15. The modes are the whole cell's, at the lower cutoff. Structures and charges are r²SCAN's. In, Ga and Zn count as bonded to O within 2.65, 2.35 and 2.5 Å, and to H within 2.45, 2.2 and 2.25. A bond to O is broken or made if it passes that by 0.15 Å on both sides. Coordinates are in Å from the O, the vacant site, the H or the middle of two H.", "film's_making": "The film is modelled by 7 cubic, periodic and stoichiometric cells of 180 atoms, with no surface and no hydrogen of their own. A learned potential cooled each from a melt, at 30 K/ps from 1,900 to 700 K, at no pressure. Most compositions were cooled more slowly, but those like this one then tend to crystallise. 5 more of this film's cells were dropped for beginning to crystallise. r²SCAN relaxed the cells to zero pressure, though a cube keeps a shear stress of about 1 GPa, and aged them: it put a vacancy (neutral, and +2) or a proton at each O, or a hydride beside each metal atom, relaxed, undid that and relaxed again, and kept any form that was over 0.04 eV lower with no O–O or metal–metal bond. A wider search can still find lower ones. A sputtered or ALD film isn't made so, and its structure may differ.", "known_errors": "At 34 sites r²SCAN's search was repeated with twice the effort and another seed. Of their 50 lowest barriers, 37 stayed within 0.05 eV. The rest moved by a median of 24%, and three several-fold, mostly as the defect began in another form. At the full cutoff and with opposite finite differences, 12 hops' r²SCAN prefactors moved by 0.08 of a decade (root mean square; 20%), but the harmonic approximation itself wasn't tested. Converged again in cells eight times as large, in r²SCAN at the lower cutoff, 61 barriers moved by 0.10 eV (root mean square; 12% of their mean), and most where the defect rearranges the film widely. Nine more had saddles whose filled level lay over r²SCAN's conduction edge or within 0.3 eV of it, and at least four of those ionised. Even with their electrons kept at the defect, the nine fell by 25% on average (17% in HSE06 at those structures), and two by over 75%. At the same structures, 31 r²SCAN barriers differed in VASP by 0.05 eV (root mean square; 6%). Against the RPA at the same structures, 36 barriers of defects with H were on average 12% lower in r²SCAN, and 7 to 8% in HSE06 and DD-PBE0, while HISS's scattered by 12%. For 24 of bare vacancies, the root mean square difference was 5% in HSE06 and DD-PBE0, 10% in r²SCAN and 14% in HISS. ", "lab_check": "We found no measured barrier or rate that is known to be this defect's, so these values are unchecked. Models of films' anneals and transistors' drift that were built on like calculations have missed their tests against measurements.", "cell": {"atoms": "In72 O108", "side_Å": 13.44, "film's_density_g/cm³": 6.77}, "site": "cell 4, site 104 (In4), an O that was chosen at random, apart from its cell's others", "charges": [{"charge": "+2", "start": {"vacant_O_site_in_the_perfect_film": {"its_metals_(and_how_many_O_each_has)": "In at 2.14 Å (6 O), In at 2.14 Å (5 O), In at 2.21 Å (6 O), In at 2.25 Å (5 O)", "Bader_charge_e": -1.28, "electron's_potential_energy_over_the_mean_at_O_eV": -0.31}}, "search": "13 relaxations at neighbouring places, 22 NEBs and 21 saddles", "hops": [{"hop": "the vacancy moves", "saddles_on_the_way": 1, "at_the_highest": "a rearrangement on the way", "film's_change": {"furthest_move": "O by 1.87 Å", "move_over_0.5_Å": "4 O and 2 In", "bonds_broken": "5 In–O", "bonds_made": "5 In–O"}, "saddle": {"its_unstable_mode_moves_most": "O", "moving_O's_metals": "In at 2.07 Å (5 O), In at 2.10 Å (6 O)", "atoms_within_3.5_Å_of_the_moving_O_xyz": "O 0.00 0.00 0.00; In 1.54 1.29 -0.50; In 0.47 -1.38 1.51; In -0.65 1.90 1.82; In 1.15 -1.59 -1.87; O 0.70 2.83 0.62; O 1.69 -2.50 0.00; O -0.05 0.36 3.07; O 2.37 0.06 -1.99; O 2.42 -0.66 1.83; O -0.83 -3.06 1.23", "imaginary_wavenumber_cm⁻¹": 150}, "end": {"metals_about_the_emptied_site": "In4"}, "end_over_the_start_eV": {"r²SCAN": -0.07, "HSE06": -0.02, "DD-PBE0": -0.03, "HISS": 0.06, "HSE06, relaxed": -0.02}, "barrier_eV": {"r²SCAN": 0.35, "HSE06": 0.38, "DD-PBE0": 0.38, "HISS": 0.44, "HSE06, relaxed": 0.36}, "barrier's_range_across_methods": {"eV": 0.09, "percent_of_their_mean": 24}, "zero-point_change_eV": -0.03, "rates": {"100 °C": {"prefactor_THz": 45.0, "log10_of_the_rate_per_second": {"r²SCAN": 9.0, "HSE06": 8.5, "DD-PBE0": 8.6, "HISS": 7.7, "HSE06, relaxed": 8.8}, "range_in_decades": 1.2}, "250 °C": {"prefactor_THz": 43.0, "log10_of_the_rate_per_second": {"r²SCAN": 10.3, "HSE06": 10.0, "DD-PBE0": 10.0, "HISS": 9.4, "HSE06, relaxed": 10.1}, "range_in_decades": 0.9}, "400 °C": {"prefactor_THz": 42.0, "log10_of_the_rate_per_second": {"r²SCAN": 11.0, "HSE06": 10.8, "DD-PBE0": 10.8, "HISS": 10.3, "HSE06, relaxed": 10.9}, "range_in_decades": 0.7}}}, {"hop": "the vacancy moves", "saddles_on_the_way": 1, "film's_change": {"furthest_move": "O by 1.66 Å", "move_over_0.5_Å": "3 O", "bonds_broken": "2 In–O", "bonds_made": "2 In–O"}, "saddle": {"its_unstable_mode_moves_most": "O", "moving_O's_metals": "In at 2.02 Å (5 O), In at 2.07 Å (5 O)", "atoms_within_3.5_Å_of_the_moving_O_xyz": "O 0.00 0.00 0.00; In 1.18 -1.55 0.55; In 0.19 1.77 1.06; In -2.75 -0.71 0.90; O -1.62 2.51 0.32; In 2.59 1.03 -1.12; O 0.97 0.60 2.78; O 1.62 2.58 -0.22; O -2.33 -1.86 -0.84; O 3.02 -0.41 0.60; O 0.06 -3.30 0.26", "imaginary_wavenumber_cm⁻¹": 152}, "end": {"metals_about_the_emptied_site": "In3"}, "end_over_the_start_eV": {"r²SCAN": 0.17, "HSE06": 0.18, "DD-PBE0": 0.18, "HISS": 0.17}, "barrier_eV": {"r²SCAN": 0.49, "HSE06": 0.52, "DD-PBE0": 0.52, "HISS": 0.57, "HSE06, relaxed": 0.52}, "barrier's_range_across_methods": {"eV": 0.09, "percent_of_their_mean": 16}, "zero-point_change_eV": -0.01, "rates": {"100 °C": {"prefactor_THz": 10.0, "log10_of_the_rate_per_second": {"r²SCAN": 6.4, "HSE06": 6.0, "DD-PBE0": 6.0, "HISS": 5.3, "HSE06, relaxed": 6.0}, "range_in_decades": 1.2}, "250 °C": {"prefactor_THz": 10.0, "log10_of_the_rate_per_second": {"r²SCAN": 8.3, "HSE06": 8.0, "DD-PBE0": 8.0, "HISS": 7.5, "HSE06, relaxed": 8.0}, "range_in_decades": 0.8}, "400 °C": {"prefactor_THz": 10.0, "log10_of_the_rate_per_second": {"r²SCAN": 9.4, "HSE06": 9.1, "DD-PBE0": 9.1, "HISS": 8.7, "HSE06, relaxed": 9.1}, "range_in_decades": 0.6}}, "notes": ["At the end, relaxing in HSE06 led to another structure, with a move of 0.7 Å, so that has no value."]}, {"hop": "the vacancy moves", "saddles_on_the_way": 3, "film's_change": {"furthest_move": "O by 2.85 Å", "move_over_0.5_Å": "6 O and 2 In", "bonds_broken": "5 In–O", "bonds_made": "7 In–O"}, "saddle": {"its_unstable_mode_moves_most": "O", "moving_O's_metals": "In at 1.99 Å (5 O), In at 2.05 Å (5 O)", "atoms_within_3.5_Å_of_the_moving_O_xyz": "O 0.00 0.00 0.00; In -1.63 0.50 1.02; In 2.01 -0.39 -0.17; O 1.42 -2.38 -0.09; O 2.12 0.57 -2.08; O -0.91 -0.58 2.88; In -0.54 -3.07 -0.72; O -2.57 1.96 -0.30; O -0.18 3.33 0.21; In 1.72 2.80 0.92", "imaginary_wavenumber_cm⁻¹": 129}, "end": {"metals_about_the_emptied_site": "In3"}, "end_over_the_start_eV": {"r²SCAN": -0.48, "HSE06": -0.39, "DD-PBE0": -0.39, "HISS": -0.35, "HSE06, relaxed": -0.37}, "barrier_eV": {"r²SCAN": 0.72, "HSE06": 0.79, "DD-PBE0": 0.79, "HISS": 0.88, "HSE06, relaxed": 0.81}, "barrier's_range_across_methods": {"eV": 0.16, "percent_of_their_mean": 20}, "zero-point_change_eV": -0.03, "rates": {"100 °C": {"prefactor_THz": 14.0, "log10_of_the_rate_per_second": {"r²SCAN": 3.4, "HSE06": 2.5, "DD-PBE0": 2.4, "HISS": 1.3, "HSE06, relaxed": 2.3}, "range_in_decades": 2.1}, "250 °C": {"prefactor_THz": 13.0, "log10_of_the_rate_per_second": {"r²SCAN": 6.2, "HSE06": 5.5, "DD-PBE0": 5.5, "HISS": 4.7, "HSE06, relaxed": 5.4}, "range_in_decades": 1.5}, "400 °C": {"prefactor_THz": 13.0, "log10_of_the_rate_per_second": {"r²SCAN": 7.7, "HSE06": 7.2, "DD-PBE0": 7.2, "HISS": 6.5, "HSE06, relaxed": 7.1}, "range_in_decades": 1.2}}}]}, {"charge": "0", "start": {"vacant_O_site_in_the_perfect_film": {"its_metals_(and_how_many_O_each_has)": "In at 2.14 Å (6 O), In at 2.14 Å (5 O), In at 2.21 Å (6 O), In at 2.25 Å (5 O)", "Bader_charge_e": -1.28, "electron's_potential_energy_over_the_mean_at_O_eV": -0.31}, "trapped_electrons": {"of_the_highest_filled_level": "In with 5 O has 14% (and gains 0.44 e), In with 4 O has 14% (and gains 0.43 e)", "closest_of_those_metals": "In–In at 3.11 Å, against 3.43 in the perfect film"}}, "search": "14 relaxations at neighbouring places, 10 NEBs and 8 saddles", "ionising": "It can give electrons to the conduction band. In r²SCAN the lowest such way found has its top 0.00 eV over the start. That is only an upper bound, and has no rate, since the band lies well over its true edge at this k-point.", "hops": "None with a converged saddle and its electrons trapped all the way was found within about 3.5 eV, which doesn't show that there is none."}], "note_on_the_runs": "A run of rough relaxations has up to four, with the time of all and the steps of the longest.", "run_times": ["rough r²SCAN relaxations of a search, in our DFT code, 8 runs (179 atoms): 113 to 508 s each on 8 vCPUs (AMD EPYC).", "rough r²SCAN bands, with their saddles and descents, in our DFT code, 32 runs (179 atoms): 184 to 1,354 s each on 8 vCPUs (AMD EPYC, Intel Xeon).", "r²SCAN saddle search and single point, in our DFT code, 3 runs (179 atoms): 427 to 458 s each on 8 vCPUs (AMD EPYC).", "single points in HSE06, DD-PBE0, HISS, with the search for lower states, in our DFT code, 6 runs (179 atoms): 36 to 54 s each on one H200.", "HSE06 saddle search and single point, in our DFT code, 3 runs (179 atoms): 35 to 43 s each on one H200.", "r²SCAN relaxation and single point, in our DFT code, 4 runs (179 atoms): 328 to 378 s each on 8 vCPUs (AMD EPYC).", "HSE06 relaxation and single point, in our DFT code, 3 runs (179 atoms): 20 to 28 s each on one H200.", "the whole cell's rough r²SCAN force constants, by finite differences, in our DFT code, 4 runs (179 atoms): 205 to 247 s each on one H200."]}